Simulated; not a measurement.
{"material": "P-6m2 GaSe(0001) on Fm-3m CeO₂(111)", "family": "junctions of semiconductors and insulators", "design": {"substrate": "CeO2", "film": "GaSe", "fit": 1}, "method": "One abrupt interface between two stoichiometric slabs in vacuum, at 0 K, with the film strained to the substrate. Each crystal was relaxed beforehand in r²SCAN+rVV10 in VASP. The learned potential PET-MAD ranked its faces and endings, and with D3 chose the arrangement, and but for a ferromagnet set the film's thinning and inner displacements and each slab's far face, which DFT holds as they are. r²SCAN+rVV10 in our DFT code (PAW, 480 eV, dipole correction) relaxed up to 6 Å on each side of the interface, and the same atoms of each slab alone, for up to three pairs of endings. The values are those of the pair with the highest work of separation less what its two cuts cost in the potential. Band edges are those of the unstrained bulk crystals in HSE06, plus any spin–orbit shift from r²SCAN in VASP, lined up by the atoms' potentials in each slab's middle, and followed to the interface along any field there.", "check_against_measurements": {"summary": "The valence offsets were compared with published measurements on 103 pairs, whatever face was measured, and the conduction offsets on 40, many of them derived from measured gaps. They were 0.91 and 0.93 eV off (root mean square). Half of the valence offsets were within 0.38 eV, but 19 missed by over 1 eV, and the worst by 3.9 eV. Sorted afterwards, those with a face that is said to be made neutral by a partly filled plane, or with a warning of a field, did no better than predicting no change, and those with a gap of over 6 eV were about 1.2 eV off. The work and the dipole are unchecked. About a fifth of the library was added after this comparison: most of its magnets, ordered alloys and semimetals, every crystal of over 24 atoms, and those with Pr, Nd or a noble gas.", "properties": {"valence offset": {"bar": "missed, with a mean error in a change of 0.92 eV, against a bar of 0.35 and 1.76 for predicting no change", "least_change_taken_as_resolved": "0.95 eV"}, "conduction offset": {"bar": "missed, with a mean error in a change of 0.70 eV, against a bar of 0.35 and 1.42 for predicting no change", "least_change_taken_as_resolved": "0.95 eV"}}}, "known_limit": "Where a line on other endings gives only their values, their warnings weren't printed. Such an ending may have a field, charge in its bands, next to no gap or rearranged atoms, as about half of those in a test of junctions did.", "warnings": ["Nothing tests whether the two crystals would react, or whether this interface could be grown. Other faces, endings or oxygen contents can give very different values."], "substrate": {"formula": "CeO2", "space_group": "Fm-3m", "lattice_lengths_A": [5.422, 5.422, 5.422], "face": "(111)", "cells_in_the_ending": 1, "outer_planes_before_relaxing": "O, Ce at 0.8 Å, O at 1.6 Å", "hse06_gap_eV": 3.48, "spin_orbit_coupling_included": true, "bare_ionisation_energy_eV": 7.22, "bare_electron_affinity_eV": 3.74}, "film": {"formula": "GaSe", "space_group": "P-6m2", "lattice_lengths_A": [3.76, 3.76, 16.028], "face": "(0001)", "cells_in_the_ending": 1, "outer_planes_before_relaxing": "Se, Ga at 1.2 Å", "hse06_gap_eV": 1.78, "spin_orbit_coupling_included": true, "bare_ionisation_energy_eV": 5.46, "bare_electron_affinity_eV": 3.68}, "fit": "1 cell of GaSe(0001) on 1 of CeO₂(111), with [11-20] along [10-1], in 12.7 Å² and 34 atoms; the film is strained by +2.0% and +2.0% in the plane and −1.1% along its normal", "values": {"valence_offset_eV": 1.31, "conduction_offset_eV": -0.39, "work_of_separation_J_per_m2": 0.46, "shortest_distance_across_A": 3.36, "interface_dipole_eV": -0.44, "alignment": "straddling (type I), with the lower conduction edge in GaSe and the higher valence edge in GaSe"}, "standard_errors": {}, "definitions": {"valence_offset_eV": "The film's valence edge less the substrate's.", "conduction_offset_eV": "The film's conduction edge less the substrate's.", "work_of_separation_J_per_m2": "The energy to part the interface into two relaxed slabs, with the film still strained.", "shortest_distance_across_A": "The shortest distance between an atom of the substrate and one of the film.", "interface_dipole_eV": "How far joining raises the film's levels against the substrate's, from where a common vacuum level puts them."}, "search": ["the learned potential PET-MAD, with D3's dispersion, relaxed 32 placings of 2 pairs of endings, and has a work of separation of 0.52 J/m² for this one", "CeO₂ ends, before relaxing and in one cell of its face, in O, Ce at 0.8 Å, O at 1.6 Å", "GaSe ends, before relaxing and in one cell of its face, in Se, Ga at 1.2 Å"], "other_endings": ["in the same DFT with GaSe ending in another arrangement of the same planes, which ranks 0.00 J/m² behind: valence offset +1.30 eV, conduction offset −0.40 eV, dipole −0.44 eV and work of separation 0.46 J/m²", "another pair of endings ties with the first, in this ranking or in the potential's alone, so its values could have come first"], "bonding": "shortest distance across 3.36 Å (Se–Ce, the film's atom first); contacts within 1.17 times their covalent radii and 0.7 Å of both atoms' shortest: Se–Ce 7.9 per nm² at 3.36 Å", "structure": {"cell_A": [[3.834, 0.0, 0.0], [-1.917, 3.32, 0.0], [0.0, 0.0, 61.44]], "symbols": "O Ce O O Ce O O Ce O O Ce O O Ce O O Ce O Se Ga Ga Se Se Ga Ga Se Se Ga Ga Se Se Ga Ga Se", "substrate_atoms": 18, "positions_from_the_learned_potential_A": [[0.0, 0.0, 6.64], [1.92, 1.11, 7.39], [0.0, 2.21, 8.19], [1.92, 1.11, 9.71], [-0.0, 2.22, 10.51], [1.92, 3.32, 11.28], [0.0, 2.21, 12.85], [0.0, 0.0, 13.63], [1.92, 1.11, 14.41], [0.0, 0.0, 15.98], [1.92, 1.11, 16.76], [0.0, 2.21, 17.54], [1.92, 1.11, 19.11], [0.0, 2.22, 19.88], [1.92, 3.32, 20.67], [0.0, 2.21, 22.2], [0.0, 0.0, 22.99], [1.92, 1.1, 23.75], [0.01, 2.2, 54.8], [1.92, 1.09, 53.67], [1.93, 1.09, 51.23], [0.01, 2.2, 50.1], [1.92, 3.32, 46.86], [-0.0, 2.21, 45.74], [-0.0, 2.2, 43.3], [1.91, 3.31, 42.17], [0.01, 2.2, 38.94], [1.93, 1.1, 37.81], [1.92, 1.09, 35.38], [0.01, 2.2, 34.25], [1.92, 3.32, 31.02], [-0.0, 2.21, 29.89], [-0.0, 2.21, 27.45], [3.83, 0.0, 26.35]], "relaxed_positions_A": [[0.0, 0.0, 6.64], [1.92, 1.11, 7.39], [0.0, 2.21, 8.19], [1.92, 1.11, 9.71], [-0.0, 2.22, 10.51], [1.92, 3.32, 11.28], [0.0, 2.21, 12.85], [0.0, 0.0, 13.63], [1.92, 1.11, 14.41], [0.0, 0.0, 15.98], [1.92, 1.11, 16.76], [0.0, 2.21, 17.54], [1.92, 1.11, 19.1], [0.0, 2.21, 19.89], [1.92, 3.32, 20.68], [-0.0, 2.21, 22.21], [-0.0, 0.0, 23.0], [1.92, 1.11, 23.77], [0.01, 2.2, 54.8], [1.92, 1.1, 53.67], [1.93, 1.09, 51.23], [0.01, 2.2, 50.1], [1.91, 3.32, 46.86], [-0.0, 2.21, 45.74], [-0.01, 2.2, 43.3], [1.91, 3.31, 42.17], [0.01, 2.21, 38.94], [1.93, 1.1, 37.81], [1.92, 1.09, 35.37], [0.01, 2.2, 34.25], [1.91, 3.32, 31.01], [-0.0, 2.21, 29.89], [-0.0, 2.21, 27.46], [3.83, 0.0, 26.36]], "largest_force_eV_per_A": 0.079}, "run_times": ["structure search with the learned potential PET-MAD and D3 (34 atoms): 123 s on 16 vCPUs (AMD EPYC).", "r²SCAN+rVV10 potentials and edges of a bulk crystal in our DFT code (3 atoms): 14 s on 16 vCPUs (AMD EPYC).", "HSE06 band edges of a bulk crystal in our DFT code (3 atoms): 74 s on 16 vCPUs (AMD EPYC).", "r²SCAN+rVV10 potentials and edges of a bulk crystal in our DFT code (8 atoms): 5 s on 16 vCPUs (AMD EPYC).", "HSE06 band edges of a bulk crystal in our DFT code (8 atoms): 9 s on 16 vCPUs (AMD EPYC).", "r²SCAN+rVV10 relaxation of a slab in our DFT code, 3 runs (18 to 34 atoms): 63 to 414 s each on 16 vCPUs (AMD EPYC).", "r²SCAN+rVV10 single point of a slab in our DFT code, 3 runs (18 to 34 atoms): 61 to 338 s each on 16 vCPUs (AMD EPYC, Intel Xeon).", "r²SCAN+rVV10 relaxation of a slab in our DFT code, 2 runs (16 atoms): 29 to 54 s each on 16 vCPUs (AMD EPYC, Intel Xeon).", "r²SCAN+rVV10 single point of a slab in our DFT code, 2 runs (16 atoms): 13 s each on 16 vCPUs (AMD EPYC)."]}